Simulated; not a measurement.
{"series": "Single impacts of Ar at 50 eV on bare Mo(110), aimed at point 2 of an evenly scattered sequence", "what_changes": "the angle from the normal", "about": "These values are gathered from the members' own records, and the series may have further members that aren't given here. A pair of members is compared in the methods that have both. The methods disagree on it if two put it in opposite orders, each by more than any stated margin, and it's otherwise too close to tell if one is within that margin. Signs are counted likewise. A percentage is null where the mean size is within the margin. Agreement between methods doesn't show that they're right.", "quantities": [{"quantity": "the share of its energy that the projectile takes away, in %", "methods_and_checks": ["Each value is from one trajectory of a neutral atom into a slab at rest, by Born–Oppenheimer dynamics in VASP in the functional that is named. In r²SCAN this method passed our check against measured scattering and trapping of noble gases on Pt and W, which doesn't test damage or sputtering. The periodic cells are small, which can change what leaves and the damage. Such cells were tested against much larger ones with Ar, on a learned potential. Where either cell lost an atom off its top, both lost as many in about 70%. The counts of broken bonds differed by 28% of their mean. Bonds are judged by distance."], "members": [{"member": "0°", "note": "In r²SCAN: The Ar is reflected, and keeps 6.58 eV (13.2% of its energy). Nothing else leaves within 645 fs. No bond is left broken or new. Its own record lists a doubt.", "r²SCAN": 13.2}, {"member": "30°", "note": "In r²SCAN: The Ar is reflected, and keeps 7.32 eV (14.6% of its energy). Nothing else leaves within 494 fs. Once relaxed, atoms of the slab that have moved by over 1 Å: 4 Mo (the deepest began level with the host's top), of which 2 took a like atom's place. The furthest move is 3.07 Å. Bonds between its remaining atoms that are broken: 23 Mo–Mo. New ones: 13 Mo–Mo (2.40 to 3.10 Å). Its own record lists a doubt.", "r²SCAN": 14.6}, {"member": "55°", "note": "In r²SCAN: The Ar is reflected, and keeps 30.14 eV (60.3% of its energy). Nothing else leaves within 313 fs. No bond is left broken or new.", "r²SCAN": 60.3}, {"member": "75°", "note": "In r²SCAN: The Ar is reflected, and keeps 48.46 eV (96.9% of its energy). Nothing else leaves within 217 fs. No bond is left broken or new. Its own record lists a doubt.", "r²SCAN": 96.9}]}, {"quantity": "the projectile's greatest depth beneath the host's highest atom, in Å", "methods_and_checks": ["Each value is from one trajectory of a neutral atom into a slab at rest, by Born–Oppenheimer dynamics in VASP in the functional that is named. In r²SCAN this method passed our check against measured scattering and trapping of noble gases on Pt and W, which doesn't test damage or sputtering."], "members": [{"member": "0°", "note": "Its own record lists a doubt.", "r²SCAN": 0.89}, {"member": "30°", "note": "Its own record lists a doubt.", "r²SCAN": -0.43}, {"member": "55°", "r²SCAN": -1.1}, {"member": "75°", "note": "Its own record lists a doubt.", "r²SCAN": -1.73}]}, {"quantity": "the greatest kinetic energy of any of the slab's atoms, in eV", "methods_and_checks": ["Each value is from one trajectory of a neutral atom into a slab at rest, by Born–Oppenheimer dynamics in VASP in the functional that is named. In r²SCAN this method passed our check against measured scattering and trapping of noble gases on Pt and W, which doesn't test damage or sputtering."], "members": [{"member": "0°", "note": "Its own record lists a doubt.", "r²SCAN": 20.42}, {"member": "30°", "note": "Its own record lists a doubt.", "r²SCAN": 18.36}, {"member": "55°", "r²SCAN": 11.56}, {"member": "75°", "note": "Its own record lists a doubt.", "r²SCAN": 0.58}]}, {"quantity": "the potential energy at the step with the greatest force on the projectile, in eV", "methods_and_checks": ["Single points in VASP on structures from one r²SCAN trajectory for each member, counted from the slab at rest and the projectile far away. All the methods share those structures, and what an impact leaves is partly chance, so their agreement doesn't make a jump between members a trend. No such energy has been checked against a measurement."], "members": [{"member": "0°", "note": "Its own record lists a doubt.", "r²SCAN": 29.25, "r²SCAN+rVV10": 28.99, "PBEsol": 27.6, "RPBE": 30.25}, {"member": "30°", "note": "Its own record lists a doubt.", "r²SCAN": 28.19, "r²SCAN+rVV10": 27.98, "PBEsol": 26.89, "RPBE": 28.98}, {"member": "55°", "r²SCAN": 18.9, "r²SCAN+rVV10": 18.68, "PBEsol": 17.8, "RPBE": 19.6}, {"member": "75°", "note": "Its own record lists a doubt.", "r²SCAN": 3.68, "r²SCAN+rVV10": 3.47, "PBEsol": 3.17, "RPBE": 4.32}], "agreement": {"margin": 0.2, "all methods": {"on_each_member's_sign": {"agree": 4, "disagree": 0}, "on_each_pair's_order": {"agree": 6, "disagree": 0}}, "r²SCAN+rVV10 against r²SCAN": {"on_each_member's_sign": {"agree": 4, "disagree": 0}, "on_each_pair's_order": {"agree": 6, "disagree": 0}, "mean_difference": -0.225, "mean_absolute_difference_as_percent_of_the_mean_size": 1.1, "mean_absolute_difference_in_changes_between_members_as_percent_of_their_mean_size": 0.2}, "PBEsol against r²SCAN": {"on_each_member's_sign": {"agree": 4, "disagree": 0}, "on_each_pair's_order": {"agree": 6, "disagree": 0}, "mean_difference": -1.14, "mean_absolute_difference_as_percent_of_the_mean_size": 5.7, "mean_absolute_difference_in_changes_between_members_as_percent_of_their_mean_size": 4.2}, "RPBE against r²SCAN": {"on_each_member's_sign": {"agree": 4, "disagree": 0}, "on_each_pair's_order": {"agree": 6, "disagree": 0}, "mean_difference": 0.783, "mean_absolute_difference_as_percent_of_the_mean_size": 3.9, "mean_absolute_difference_in_changes_between_members_as_percent_of_their_mean_size": 1.4}}}]}